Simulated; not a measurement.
{"subject": "Segregation of O to the (10-12)[1-210] symmetric tilt boundary of Ru (hcp)", "series": ["Guests at the (10-12)[1-210] symmetric tilt boundary of Ru (hcp), in which the guest changes", "O at the grain boundaries of Ru (hcp), in which the boundary changes", "O at the (10-12)[1-210] symmetric tilt boundary of hcp metals, in which the host changes"], "method": "Plane-wave PAW r²SCAN, at a cutoff of 540 eV, with no spin–orbit coupling, zero-point energy or entropy. The periodic cell has 128 sites and one guest for every 0.69 nm² of the boundary, 8.3 Å from its images. Its size is fixed, and its second boundary, whose atoms are held, is 12.7 Å away. The learned potential PET-MAD proposed forms at the boundary from 120 starts. r²SCAN relaxed 18 of those forms, mostly the likeliest to be lowest. The perfect crystal, in a cell of 96 sites, was searched likewise. The starts had the guest both on sites and in holes, and an atom that it replaces goes to the perfect crystal. A guest beside a vacancy wasn't tried, and a large one may lie lower there. Relaxations ran to 0.015 eV/Å, looser than the program's default, on 6 k-points with a Gaussian smearing of 0.25 eV. Each energy is a single point on 36 k-points, at a smearing of 0.15 eV, with a search for lower electronic states, extrapolated to no smearing. In those the program solves a few k-points and interpolates to the rest, which isn't its default, and the search's trials take a coarser mesh. The other cells' meshes are about as dense. The other methods are such single points on r²SCAN's lowest structures, scaled to their own volume of Ru: PBEsol (510 eV, lengths × 0.9954) and RPBE (510 eV, lengths × 1.0116). Neighbours are an element's atoms up to 1.25 times as far as its nearest. A segregation energy is a form's energy less that of the guest's lowest form in the perfect crystal, so a negative one means that the boundary binds it. Whether the guest would dissolve or precipitate isn't tested.", "known_errors": "In our tests on 14 cases in metals, twice the area moved the lowest segregation energy by 0.04 eV on average (6% of the mean size, and at most 0.20 eV), and the change in the work of separation by 0.05 eV on average (5% of the mean size, and at most 0.39 eV). Harder searches on other potentials found a form over 0.05 eV lower, in the bulk or at the boundary, in none of 40 random cases, and on the faces in 1 of 40.", "lab_check": "This sort missed its lab check, of segregation energies in metals. Differences between guests' enthalpies in one metal were off by 0.43 eV, or 139% of their measured size. The median of three of our higher-energy boundaries stood for a polycrystal. Ours is the lowest site's energy at 0 K, while a measurement is made hot, and averages over many sites.", "clean_boundary": {"method": "r²SCAN", "crystal": "hcp", "disorientation_deg": 84.59, "energy_J_m2": 0.97, "excess_volume_A": 0.09, "work_of_separation_J_m2": 5.69, "roomiest_hole_radius_A": 1.89, "roomiest_hole_radius_in_the_bulk_A": 1.89, "repeat_in_coincidence_cells": 1, "found_by": "A search of 2,447 trials on interatomic potentials, ranked by the learned PET-MAD, varied the grains' slide, the boundary's number of atoms and its repeat, at the crystal's composition. r²SCAN relaxed the lowest candidates, and this is the lowest of those that ended soundly, or the simplest that ties with it."}, "in_the_perfect_crystal": [{"form": "interstitial", "r²SCAN": {"nearest_site_of_the_clean_cell_A": 1.49, "guest_to_neighbours_A": {"Ru": [1.87, 1.9, 1.91, 1.91]}, "guest_Voronoi_volume_A3": 9.8, "largest_move_of_the_host_A": 0.38, "guest_Bader_charge_e": -0.98}}, {"form": "in place of Ru", "r²SCAN": {"site_without_the_guest": {"neighbours": "12 Ru at a mean 2.67 Å", "Voronoi_volume_A3": 13.5}, "guest_off_that_site_A": 1.0, "guest_to_neighbours_A": {"Ru": [1.97, 1.97, 1.97]}, "guest_Voronoi_volume_A3": 13.0, "largest_move_of_the_host_A": 0.05, "guest_Bader_charge_e": -0.89, "above_the_lowest_eV": 0.29}}], "at_the_boundary": [{"form": "interstitial, 1.2 Å from the plane", "such_places_per_nm2": 11.68, "r²SCAN": {"nearest_site_of_the_clean_cell_A": 1.44, "guest_to_neighbours_A": {"Ru": [1.94, 1.95, 1.95, 1.95]}, "guest_Voronoi_volume_A3": 10.5, "largest_move_of_the_host_A": 0.51, "guest_Bader_charge_e": -0.98, "segregation_energy_eV": -1.27}}, {"form": "interstitial, 0.9 Å from the plane", "such_places_per_nm2": 11.68, "r²SCAN": {"nearest_site_of_the_clean_cell_A": 1.63, "guest_to_neighbours_A": {"Ru": [1.96, 1.96, 2.03, 2.05]}, "guest_Voronoi_volume_A3": 10.2, "largest_move_of_the_host_A": 0.39, "guest_Bader_charge_e": -0.99, "segregation_energy_eV": -1.26}}, {"form": "interstitial, on the plane", "such_places_per_nm2": 5.84, "r²SCAN": {"nearest_site_of_the_clean_cell_A": 1.62, "guest_to_neighbours_A": {"Ru": [1.93, 1.93, 1.97, 1.97]}, "guest_Voronoi_volume_A3": 10.8, "largest_move_of_the_host_A": 0.35, "guest_Bader_charge_e": -0.99, "segregation_energy_eV": -1.19}}, {"form": "interstitial, 2.0 Å from the plane", "such_places_per_nm2": 11.68, "r²SCAN": {"nearest_site_of_the_clean_cell_A": 1.51, "guest_to_neighbours_A": {"Ru": [1.95, 1.95, 1.95, 1.95]}, "guest_Voronoi_volume_A3": 10.4, "largest_move_of_the_host_A": 0.63, "guest_Bader_charge_e": -0.97, "segregation_energy_eV": -0.84}}, {"form": "in place of Ru, 0.4 Å from the plane (the tightest site)", "such_places_per_nm2": 5.84, "r²SCAN": {"site_without_the_guest": {"neighbours": "11 Ru at a mean 2.61 Å", "Voronoi_volume_A3": 12.9}, "guest_off_that_site_A": 0.84, "guest_to_neighbours_A": {"Ru": [1.96, 2.0, 2.0]}, "guest_Voronoi_volume_A3": 12.2, "largest_move_of_the_host_A": 0.09, "guest_Bader_charge_e": -0.92, "segregation_energy_eV": -0.8}}, {"form": "interstitial, 2.3 Å from the plane", "such_places_per_nm2": 11.68, "r²SCAN": {"nearest_site_of_the_clean_cell_A": 1.53, "guest_to_neighbours_A": {"Ru": [1.94, 1.95, 1.97, 1.98]}, "guest_Voronoi_volume_A3": 10.1, "largest_move_of_the_host_A": 0.45, "guest_Bader_charge_e": -0.98, "segregation_energy_eV": -0.8}}, {"form": "interstitial, 1.5 Å from the plane", "such_places_per_nm2": 11.68, "r²SCAN": {"nearest_site_of_the_clean_cell_A": 1.64, "guest_to_neighbours_A": {"Ru": [1.93, 1.95, 1.95, 1.96]}, "guest_Voronoi_volume_A3": 10.0, "largest_move_of_the_host_A": 0.33, "guest_Bader_charge_e": -0.99, "segregation_energy_eV": -0.71}}, {"form": "interstitial, 3.1 Å from the plane", "such_places_per_nm2": 11.68, "r²SCAN": {"nearest_site_of_the_clean_cell_A": 1.25, "guest_to_neighbours_A": {"Ru": [1.93, 1.93, 1.96, 1.97]}, "guest_Voronoi_volume_A3": 10.7, "largest_move_of_the_host_A": 0.79, "guest_Bader_charge_e": -0.98, "segregation_energy_eV": -0.71}}, {"form": "interstitial, on the plane", "such_places_per_nm2": 5.84, "r²SCAN": {"nearest_site_of_the_clean_cell_A": 1.73, "guest_to_neighbours_A": {"Ru": [1.97, 1.97, 2.1, 2.1, 2.11, 2.23]}, "guest_Voronoi_volume_A3": 9.4, "largest_move_of_the_host_A": 0.24, "guest_Bader_charge_e": -1.05, "segregation_energy_eV": -0.51}}, {"form": "in place of Ru, 2.6 Å from the plane", "such_places_per_nm2": 11.68, "r²SCAN": {"site_without_the_guest": {"neighbours": "12 Ru at a mean 2.69 Å", "Voronoi_volume_A3": 13.6}, "guest_off_that_site_A": 0.9, "guest_to_neighbours_A": {"Ru": [1.97, 1.97, 1.98]}, "guest_Voronoi_volume_A3": 13.0, "largest_move_of_the_host_A": 0.14, "guest_Bader_charge_e": -0.9, "segregation_energy_eV": -0.45}}, {"form": "interstitial, 1.5 Å from the plane", "such_places_per_nm2": 11.68, "r²SCAN": {"nearest_site_of_the_clean_cell_A": 1.51, "guest_to_neighbours_A": {"Ru": [1.93, 1.94, 1.94, 1.98]}, "guest_Voronoi_volume_A3": 10.0, "largest_move_of_the_host_A": 0.58, "guest_Bader_charge_e": -0.99, "segregation_energy_eV": -0.27}}, {"form": "interstitial, 4.0 Å from the plane", "such_places_per_nm2": 11.68, "r²SCAN": {"nearest_site_of_the_clean_cell_A": 1.41, "guest_to_neighbours_A": {"Ru": [1.89, 1.92, 1.92, 1.92]}, "guest_Voronoi_volume_A3": 10.0, "largest_move_of_the_host_A": 0.48, "guest_Bader_charge_e": -0.98, "segregation_energy_eV": -0.26}}, {"form": "interstitial, 2.3 Å from the plane", "such_places_per_nm2": 11.68, "r²SCAN": {"nearest_site_of_the_clean_cell_A": 1.55, "guest_to_neighbours_A": {"Ru": [1.9, 1.9, 1.91, 1.91]}, "guest_Voronoi_volume_A3": 10.0, "largest_move_of_the_host_A": 0.34, "guest_Bader_charge_e": -0.98, "segregation_energy_eV": -0.23}}, {"form": "interstitial, 3.9 Å from the plane", "such_places_per_nm2": 11.68, "r²SCAN": {"nearest_site_of_the_clean_cell_A": 1.55, "guest_to_neighbours_A": {"Ru": [1.89, 1.92, 1.92, 1.93]}, "guest_Voronoi_volume_A3": 10.0, "largest_move_of_the_host_A": 0.34, "guest_Bader_charge_e": -0.98, "segregation_energy_eV": -0.15}}, {"form": "in place of Ru, 1.0 Å from the plane (the roomiest site)", "such_places_per_nm2": 5.84, "r²SCAN": {"site_without_the_guest": {"neighbours": "13 Ru at a mean 2.79 Å", "Voronoi_volume_A3": 14.8}, "guest_off_that_site_A": 1.15, "guest_to_neighbours_A": {"Ru": [1.98, 1.98, 1.99]}, "guest_Voronoi_volume_A3": 13.9, "largest_move_of_the_host_A": 0.1, "guest_Bader_charge_e": -0.89, "segregation_energy_eV": -0.06}}, {"form": "in place of Ru, 1.9 Å from the plane", "such_places_per_nm2": 11.68, "r²SCAN": {"site_without_the_guest": {"neighbours": "12 Ru at a mean 2.68 Å", "Voronoi_volume_A3": 13.6}, "guest_off_that_site_A": 1.17, "guest_to_neighbours_A": {"Ru": [2.0, 2.0, 2.02]}, "guest_Voronoi_volume_A3": 13.0, "largest_move_of_the_host_A": 0.14, "guest_Bader_charge_e": -0.93, "segregation_energy_eV": 0.09}}, {"form": "interstitial, 3.3 Å from the plane", "such_places_per_nm2": 11.68, "r²SCAN": {"nearest_site_of_the_clean_cell_A": 1.78, "guest_to_neighbours_A": {"Ru": [1.98, 1.98, 2.0, 2.11, 2.11, 2.16]}, "guest_Voronoi_volume_A3": 8.8, "largest_move_of_the_host_A": 0.21, "guest_Bader_charge_e": -1.06, "segregation_energy_eV": 0.27}}, {"form": "interstitial, 3.4 Å from the plane", "such_places_per_nm2": 11.68, "r²SCAN": {"nearest_site_of_the_clean_cell_A": 1.71, "guest_to_neighbours_A": {"Ru": [1.93, 1.96, 1.96, 2.14, 2.14, 2.24]}, "guest_Voronoi_volume_A3": 8.9, "largest_move_of_the_host_A": 0.24, "guest_Bader_charge_e": -1.04, "segregation_energy_eV": 0.48}}], "lowest_form": {"segregation_energy_eV": {"r²SCAN": -1.27, "PBEsol": -1.31, "RPBE": -1.19}, "agreement": "The methods agree on the sign. In r²SCAN, PBEsol and RPBE the boundary binds the guest. They span 0.12 eV, or 9% of the largest."}, "cohesion": {"method": "The cell is parted at the weakest cut that was found for the clean boundary (others may be as weak) by 13 Å of vacuum, with a dipole correction, and relaxed. The change in the work of separation is the guest's energy on the faces less that in its lowest form at the boundary (Rice and Wang's measure), so a positive one strengthens it and a negative one embrittles it. This is ideal brittle parting, with no plasticity, and it matters only as far as the guest gathers there. r²SCAN relaxed 7 of the potential's forms on the faces.", "lab_check": "This sort passed its lab check, of the sign of a guest's effect on cohesion in metals. Most of those measurements are loose, and the size of the change is unchecked.", "with_the_guest_in_its_lowest_form_on_or_just_under_either_face": {"form": "added, 1.3 Å beyond the outermost plane of a face", "r²SCAN": {"guest_to_neighbours_A": {"Ru": [1.88, 1.88]}, "largest_move_of_the_host_A": 0.12, "guest_Bader_charge_e": -0.87, "change_in_work_function_eV": 0.44, "segregation_energy_eV": -4.5}, "change_in_work_of_separation_eV_per_guest": {"r²SCAN": -3.23, "PBEsol": -3.35, "RPBE": -3.36}, "at_this_coverage": {"r²SCAN": {"J_m2": -0.76, "percent_of_the_clean_work": -13.3}}, "agreement": "The methods agree on the sign. In r²SCAN, PBEsol and RPBE it lowers the work of separation of the boundary. They span 0.13 eV, or 4% of the largest."}, "with_the_guest_left_where_that_cut_finds_it": {"form": "added, 1.3 Å beyond the outermost plane of a face", "r²SCAN": {"guest_to_neighbours_A": {"Ru": [1.88, 1.88]}, "largest_move_of_the_host_A": 0.12, "guest_Bader_charge_e": -0.87, "change_in_work_function_eV": 0.44, "segregation_energy_eV": -4.5}, "change_in_work_of_separation_eV_per_guest": {"r²SCAN": -3.23, "PBEsol": -3.35, "RPBE": -3.36}, "at_this_coverage": {"r²SCAN": {"J_m2": -0.76, "percent_of_the_clean_work": -13.3}}, "agreement": "The methods agree on the sign. In r²SCAN, PBEsol and RPBE it lowers the work of this parting, which isn't the easiest. They span 0.13 eV, or 4% of the largest."}}, "structure": {"about": "The lowest form at the boundary, relaxed in r²SCAN, in Å, from the guest outwards. The boundary is normal to z.", "cell": [[5.408, 6.333, 0.0], [-5.408, 6.333, 0.0], [0.0, 0.0, 25.388]], "atoms": "O 0.00 0.00 0.00; Ru 0.00 -0.96 1.69; Ru 1.47 1.26 -0.18; Ru -1.47 1.26 -0.18; Ru 0.00 -0.55 -1.87; Ru 1.36 -2.52 -0.77; Ru -1.36 -2.52 -0.77; Ru -2.70 -0.79 1.24; Ru 2.71 -0.79 1.24; Ru 0.00 2.11 -2.29; Ru 1.37 1.14 2.58; Ru -1.37 1.14 2.58; Ru 0.00 2.97 1.22; Ru 2.71 -0.50 -1.74; Ru -2.71 -0.50 -1.74; Ru 0.00 -3.43 1.21; Ru 1.36 0.34 -3.86; Ru -1.36 0.34 -3.86; Ru 2.73 2.10 -2.27; Ru -2.73 2.10 -2.27; Ru 1.36 3.86 -0.74; Ru -1.36 3.86 -0.74; Ru 4.04 1.09 -0.10; Ru -4.04 1.09 -0.10; Ru 2.71 2.97 1.22; Ru -2.71 2.97 1.22; Ru 0.00 -0.52 4.21; Ru -1.35 -2.25 -3.35; Ru 1.35 -2.25 -3.35; Ru -1.34 -2.53 3.22; Ru 1.34 -2.53 3.22; Ru 0.00 -4.24 -2.25; Ru 4.04 1.09 2.53; Ru -4.04 1.09 2.53; Ru 2.70 -0.52 4.16; Ru -2.70 -0.52 4.16; Ru 0.00 2.07 4.69; Ru 1.36 3.81 3.19; Ru -1.36 3.81 3.19; Ru 0.00 2.35 -4.89; Ru 1.35 4.09 -3.34; Ru -1.35 4.09 -3.34; Ru 4.06 0.34 -3.84; Ru -4.06 0.34 -3.84; Ru 0.00 -1.38 -5.44; Ru 0.00 5.56 1.20; Ru 2.69 2.04 4.69; Ru -2.69 2.04 4.69; Ru 2.70 2.35 -4.90; Ru -2.71 2.35 -4.90; Ru 0.00 5.85 -1.73; Ru 2.70 -1.39 -5.43; Ru -2.71 -1.39 -5.43; Ru 0.00 -3.99 -4.89; Ru 0.00 -4.29 4.68; Ru -1.35 -2.29 5.77; Ru 1.35 -2.29 5.77; Ru 1.36 0.32 6.27; Ru -1.36 0.31 6.27; Ru 1.35 0.63 -6.48; Ru -1.36 0.63 -6.48; Ru 0.00 5.81 4.14; Ru 1.35 4.06 5.77; Ru -1.35 4.06 5.77; Ru 0.00 4.95 -5.43; Ru 4.06 0.31 6.25; Ru -4.06 0.31 6.25; Ru 4.05 0.63 -6.48; Ru -4.06 0.63 -6.48; Ru 0.00 2.32 7.31; Ru 1.35 -3.12 -6.97; Ru -1.35 -3.12 -6.97; Ru 1.35 3.22 -6.97; Ru -1.35 3.22 -6.97; Ru 0.00 -1.40 7.85; Ru 0.00 -1.13 -8.06; Ru 2.71 2.33 7.31; Ru -2.71 2.33 7.31; Ru 0.00 -4.01 7.31; Ru 2.70 -1.41 7.85; Ru -2.71 -1.41 7.84; Ru 2.70 -1.13 -8.05; Ru -2.71 -1.13 -8.05; Ru 0.00 1.45 -8.58; Ru 1.35 0.61 8.90; Ru -1.35 0.61 8.90; Ru 2.70 1.45 -8.58; Ru -2.71 1.45 -8.58; Ru 0.00 4.93 7.85; Ru 0.00 5.20 -8.05; Ru 4.05 0.61 8.89; Ru -4.06 0.61 8.89; Ru 0.00 -4.88 -8.58; Ru 1.35 -3.13 9.38; Ru -1.35 -3.13 9.38; Ru 1.35 3.20 9.38; Ru -1.35 3.20 9.38; Ru 1.35 -2.89 -9.53; Ru -1.35 -2.89 -9.53; Ru 1.35 3.44 -9.53; Ru -1.35 3.44 -9.53; Ru 1.35 -0.16 -10.18; Ru -1.35 -0.16 -10.18; Ru 0.00 -1.14 10.47; Ru 2.70 -1.14 10.47; Ru -2.71 -1.14 10.47; Ru 4.05 -0.16 -10.18; Ru -4.06 -0.16 -10.18; Ru 0.00 1.45 10.99; Ru 2.70 1.45 10.99; Ru -2.71 1.45 10.99; Ru 0.00 1.73 -11.49; Ru 0.00 -2.01 -11.49; Ru 0.00 5.19 10.46; Ru 2.70 1.73 -11.49; Ru -2.71 1.73 -11.49; Ru 2.70 -2.01 -11.49; Ru -2.71 -2.01 -11.49; Ru 0.00 -4.89 10.99; Ru 0.00 4.32 -11.49; Ru 1.35 -2.89 11.95; Ru -1.35 -2.89 11.95; Ru 0.00 -4.60 -11.49; Ru 1.35 3.44 11.95; Ru -1.35 3.44 11.95; Ru 1.35 -0.16 12.59; Ru -1.35 -0.16 12.59; Ru 4.05 -0.16 12.59; Ru -4.06 -0.16 12.59"}, "run_times": ["relaxations with the learned potential PET-MAD, which propose the guest's sites, 3 runs (96 to 128 atoms): 138 to 417 s each on 16 vCPUs (AMD EPYC).", "r²SCAN relaxation, 29 runs (96 to 129 atoms): 108 to 995 s each on 8 vCPUs (AMD EPYC).", "r²SCAN single point, with a search for lower electronic states, in the DFT code (96 atoms): 428 s on 16 vCPUs (AMD EPYC).", "r²SCAN single point, with a search for lower electronic states, in the DFT code, 18 runs (96 to 129 atoms): 32 to 77 s each on one H200.", "PBEsol stresses of the perfect crystal, for its lattice, in the DFT code (2 atoms): 13 s on 16 vCPUs (AMD EPYC).", "PBEsol single point, with a search for lower electronic states, in the DFT code, 2 runs (96 to 97 atoms): 361 to 461 s each on 8 vCPUs (AMD EPYC).", "RPBE stresses of the perfect crystal, for its lattice, in the DFT code (2 atoms): 13 s on 16 vCPUs (AMD EPYC).", "RPBE single point, with a search for lower electronic states, in the DFT code, 2 runs (96 to 97 atoms): 391 to 618 s each on 8 vCPUs (AMD EPYC).", "r²SCAN single point, with a search for lower electronic states, in the DFT code, 6 runs (128 to 129 atoms): 49 to 52 s each on one H100.", "PBEsol single point, with a search for lower electronic states, in the DFT code, 2 runs (128 to 129 atoms): 27 to 30 s each on one H100.", "RPBE single point, with a search for lower electronic states, in the DFT code, 5 runs (128 to 129 atoms): 24 to 37 s each on one H200.", "r²SCAN relaxation, 5 runs (128 to 129 atoms): 16 to 31 s each on one H200.", "r²SCAN relaxation, 4 runs (128 to 129 atoms): 19 to 38 s each on one H100.", "PBEsol single point, with a search for lower electronic states, in the DFT code, 3 runs (128 to 129 atoms): 32 to 34 s each on one H200."]}